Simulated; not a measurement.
{"property": "nucleation of a metal on a surface: a small cluster", "metal": "Re", "atoms": 2, "substrate": "bare tetragonal W₂N(001), of the β-Mo₂N type", "series": ["Re clusters on bare tetragonal W₂N(001), of the β-Mo₂N type, by the number of atoms", "Clusters of 2 atoms on bare tetragonal W₂N(001), of the β-Mo₂N type, by the metal", "Clusters of 2 Re atoms, by the substrate"], "slab": "The slab was cut from the bulk crystal, with 4 atomic layers. The lowest 2 are held at the bulk's places. Its cell has 96 atoms. This ordered crystal is a model of the cubic phase, whose N atoms are disordered. So a structure in which the slab's atoms have moved far can count some of that gain as binding.", "method": "Plane-wave PAW DFT, with a dipole correction, a 3×3 k-mesh and 0.15 eV of Gaussian smearing, from which the energies are extrapolated to none. PBEsol (cutoff 510 eV) chose the structures. r²SCAN+rVV10 (510 eV) and RPBE (510 eV) relaxed those again wherever they give a value, with no wider search. All are on r²SCAN+rVV10's lattice. In the DFT code each final energy had a search for lower electronic states with collinear spins, which doesn't try every magnetic order. There is no spin–orbit, zero-point or thermal term, and no vibrations were calculated. The free atom is in each method's lowest state, which needn't be the real atom's.", "search": "The learned potentials PET-MAD-S v1.6.0 and PET-OMat-S v1.0.0 (with D3) and a third one relaxed 430 random, grown and altered starts, and any that split or came within 4.3 Å of its periodic image was dropped. PBEsol at 450 eV on a 2×2 k-mesh shifted off Γ began to relax 8 of their low structures, and went on with 2, of which 1 had the full settings. A potential also chose some of the relaxations' steps, but every structure here ends on DFT's own forces (at most 0.06 eV/Å, or 0.08 in the other relaxed methods).", "definitions": "On the learned potentials most of this metal's clusters break bonds of this surface, so flat and heaped ones aren't compared. The energies are of the lowest structure that was met by relaxing clusters onto the surface, and include any reaction, so the binding against free atoms is only a lower bound. A positive binding is a gain.", "known_errors": "This method missed our own marks against measurements. In r²SCAN+rVV10, dimers' binding on metals had a median error of 47% (0.09 eV; always guessing the measured median gives 34%), too strong in 6 of 14, with the right sign in 10 of 11 changes over 0.1 eV. Lone atoms' binding, nearly all on metals, had a median error of 26% (0.53 eV; always guessing the measured median gives 15%), too strong in 21 of 26, with the right sign in 48 of 62 changes over 0.1 eV. Whether the flat cluster of six is the lower gave the observed wetting in 50 of 59 pairs, and wrongly said 'wets' in 9 and 'does not wet' in 0, while guessing that metals alone are wetted gets 50. No nitride, silica or passivated face was among these. A search of twice the effort from another seed, on 5 random pairs of this sort, ended over 0.1 eV lower for 3 of 10 structures and as much higher for 1 (by at most 0.6 eV, or 4% of that one's binding against free atoms).", "doubts": ["Some of these results are doubtful; see the notes after them."], "energies_eV": {"binding per atom, against lone adatoms": {"PBEsol": 0.12, "r²SCAN+rVV10": 0.05, "RPBE": 0.09}, "energy per atom over the bulk metal": {"PBEsol": 0.86, "r²SCAN+rVV10": 0.53, "RPBE": 0.52}, "binding per atom, against free atoms": {"PBEsol": 7.93, "r²SCAN+rVV10": 7.43, "RPBE": 6.53}}, "agreement_on_the_sign": {"binding per atom, against lone adatoms": "all 3 methods agree"}, "structures_in_PBEsol": {"surface_cell_ang": [[12.1, 0.0], [0.0, 12.1]], "lowest": {"shape": "a line", "distances_between_neighbours_ang": [3.15], "each_atom's_nearest_in_the_slab_ang": ["N 1.94", "N 1.94"], "heights_over_the_clean_slab's_highest_atom_but_H_ang": [1.22, 1.22], "slab_bonds_parted": {"N–W": 6}, "largest_move_of_a_slab_atom_but_H_ang": 1.71, "bader_charge_e": -0.1, "atoms'_Hirshfeld_moments_muB": [0.0, 0.0], "moment_of_the_cell_muB": 0.0, "work_function_eV": 4.25, "binding_within_the_cluster_lifted_off_and_frozen_eV": 0.92, "binding_of_that_frozen_cluster_to_the_slab_eV": 14.93, "distance_to_its_periodic_image_ang": 10.1, "atoms_from_its_middle_ang": ["Re 1.11 -1.11 0.00", "Re -1.11 1.11 0.00"], "nearest_slab_atoms_ang": ["N -1.30 3.04 -0.12", "N 3.04 -1.30 -0.12", "W 0.21 0.21 -1.76", "W -2.87 0.08 -1.44", "W 0.08 -2.87 -1.43", "W 0.19 3.26 -1.42", "W 3.26 0.19 -1.42", "W -2.73 3.27 -1.47", "W 3.27 -2.73 -1.47"]}}, "lone_adatom": {"binding_against_the_free_atom_eV": {"PBEsol": 7.8, "r²SCAN+rVV10": 7.38, "RPBE": 6.43}, "in_PBEsol": {"each_atom's_nearest_in_the_slab_ang": ["N 1.94"], "heights_over_the_clean_slab's_highest_atom_but_H_ang": [1.05], "slab_bonds_parted": {"N–W": 3}, "largest_move_of_a_slab_atom_but_H_ang": 1.9, "bader_charge_e": -0.19, "atoms'_Hirshfeld_moments_muB": [0.4], "moment_of_the_cell_muB": 0.5, "work_function_eV": 4.11}}, "free_atom's_unpaired_electrons": {"PBEsol": 5.0, "r²SCAN+rVV10": 5.0, "RPBE": 5.0}, "bulk_metal_cohesive_energy_eV": {"PBEsol": 8.79, "r²SCAN+rVV10": 7.96, "RPBE": 7.05}, "clean_slab_in_PBEsol": {"work_function_eV": 4.0}, "notes_on_the_results": {"doubts": ["On the learned potentials, bonds of the slab parted under 62% of the clusters of four that were let down on it. Such structures are many, so a lower one may well have been missed, for the lone adatom too.", "The clean slab is magnetic in r²SCAN+rVV10, which may be an artefact, and the energies there include whatever of that magnetism the metal quenches."]}, "run_times": ["relaxations with a learned potential, and not DFT, 3 runs (97 to 98 atoms): 10 to 14 s each on one shared H100.", "search for a cluster's structures on the learned potential PET-MAD-S v1.6.0, 2 runs (97 to 98 atoms): 422 to 859 s each on 8 vCPUs (AMD EPYC, Intel Xeon).", "search for a cluster's structures on the learned potential PET-OMat-S v1.0.0, 2 runs (97 to 98 atoms): 257 to 554 s each on 8 vCPUs (AMD EPYC, Intel Xeon).", "PBEsol points of a first look at a cluster, in the DFT code, 10 runs (97 to 98 atoms): 14 to 25 s each on one H100.", "PBEsol points of a first look at a cluster (first steps chosen on PET-MAD-S v1.6.0, corrected to them), in the DFT code, 3 runs (97 to 98 atoms): 24 to 29 s each on one H100.", "PBEsol points of a first look at a cluster (first steps chosen on PET-OMat-S v1.0.0, corrected to them), in the DFT code, 3 runs (97 to 98 atoms): 21 to 24 s each on one H100.", "PBEsol points that relax a cluster (first steps chosen on PET-OMat-S v1.0.0, corrected to them), in the DFT code, 2 runs (97 to 98 atoms): 17 to 26 s each on one H100.", "PBEsol points that relax a cluster (first steps chosen on PET-MAD-S v1.6.0, corrected to them), in the DFT code, 2 runs (97 to 98 atoms): 20 to 63 s each on one H100.", "PBEsol points that relax a cluster, with the search for lower states (first steps chosen on PET-OMat-S v1.0.0, corrected to them), in the DFT code, 2 runs (97 to 98 atoms): 42 to 56 s each on one H100.", "r²SCAN+rVV10 points that relax a cluster, with the search for lower states (first steps chosen on PET-OMat-S v1.0.0, corrected to them), in the DFT code, 2 runs (97 to 98 atoms): 126 to 135 s each on one H100.", "RPBE points that relax a cluster, with the search for lower states (first steps chosen on PET-OMat-S v1.0.0, corrected to them), in the DFT code, 2 runs (97 to 98 atoms): 77 to 111 s each on one H100.", "PBEsol single points of a cluster lifted off its slab, with the search for lower states, in the DFT code (2 atoms): 12 s on one H100.", "r²SCAN+rVV10 relaxation of a clean slab (96 atoms): 3,989 s on 16 vCPUs (AMD EPYC).", "PBEsol relaxation of a clean slab, 2 runs (96 atoms): 215 to 788 s each on 16 vCPUs (AMD EPYC).", "test of whether clusters break a slab's bonds, on the learned potential PET-MAD-S v1.6.0 (100 atoms): 277 s on 4 vCPUs (AMD EPYC).", "test of whether clusters break a slab's bonds, on the learned potential PET-OMat-S v1.0.0 (100 atoms): 316 s on 4 vCPUs (AMD EPYC).", "drawing of a cluster's random starts, 5 runs (97 to 99 atoms): 2 to 3 s each on 4 vCPUs (AMD EPYC, Intel Xeon).", "RPBE relaxation of a clean slab, 2 runs (96 atoms): 201 to 962 s each on 16 vCPUs (AMD EPYC).", "PBEsol single point of a clean slab, with the search for lower states, in the DFT code (96 atoms): 452 s on 16 vCPUs (AMD EPYC).", "PBEsol states of a free atom in the DFT code (1 atoms): 14 s on 8 vCPUs (AMD EPYC).", "PBEsol relaxation of a bulk metal in the DFT code (2 atoms): 11 s on 8 vCPUs (AMD EPYC).", "r²SCAN+rVV10 single point of a clean slab, with the search for lower states, in the DFT code (96 atoms): 116 s on one H100.", "r²SCAN+rVV10 states of a free atom in the DFT code (1 atoms): 32 s on 8 vCPUs (AMD EPYC).", "r²SCAN+rVV10 relaxation of a bulk metal in the DFT code (2 atoms): 18 s on 8 vCPUs (AMD EPYC).", "RPBE single point of a clean slab, with the search for lower states, in the DFT code (96 atoms): 807 s on 16 vCPUs (AMD EPYC).", "RPBE states of a free atom in the DFT code (1 atoms): 13 s on 8 vCPUs (AMD EPYC).", "RPBE relaxation of a bulk metal in the DFT code (2 atoms): 11 s on 8 vCPUs (AMD EPYC)."]}